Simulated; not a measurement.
{"formula": "La3Zn2Si2", "space_group": "Immm", "property": "magnetic ground state among collinear orders", "method": {"name": "r²SCAN", "program": "dft", "known_error": "On metals with no moment on V to Ni or in an f shell in our tests, it told rightly whether a magnet has a net moment or is an antiferromagnet in 4 of 7, gave moments to 7 of 18 that have no magnetic order, and made weak magnets' moments several times too large. Its competing phases and elements may have used one too. Put on one zero, their energies agreed within 0.13 meV per atom in nine of ten, but about one magnetic run in fifty ended in another state."}, "notes": ["The moments are spins alone, and a site's is that within a sphere whose radius is about 0.4 of its atom's shortest bond.", "A label such as La2 counts that element's sites, in the structure's order."], "caution": "Some of these results are doubtful; see the notes after them.", "structure": {"cell": {"a": 4.186, "b": 4.45, "c": 18.795}, "sites": [["La", "2a", 0, 0, 0], ["La", "4j", 0.5, 0, 0.1869], ["Zn", "4i", 0, 0, 0.4346], ["Si", "4j", 0.5, 0, 0.3618]], "relaxed_in": "r²SCAN", "starting_structure": "a guess, made by putting other elements into another crystal's structure, and relaxing or resizing it with learned potentials"}, "values": {"magnetic_order": "antiferromagnetic", "kind_of_order_is_decided_in_this_method": true, "net_moment_μB_per_formula_unit": 0.0, "site_moments_μB": {"La2": [0.22, -0.22], "Zn": [0.04, -0.04]}, "list_of_orders": [{"order": "the ground state's order (spins opposed in all of the La2–La2 pairs at 6.99 Å)", "energy_meV_per_magnetic_atom": -6.6}, {"order": "weak moments (0.1 μB on La)", "energy_meV_per_magnetic_atom": 0}, {"order": "no moments", "energy_meV_per_magnetic_atom": 12.7}]}, "ground_state": {"method": "r²SCAN", "program": "dft", "energy_above_hull_meV_per_atom": 0}, "notes_on_the_results": {"notes": ["By their coarse meshes of k-points, the list's energies can be several meV off.", "Learned potentials relaxed some other structures of this formula and put them higher, and DFT didn't calculate them, so one may still be lower.", "Spins are parallel out to 6.11 Å, and opposed in all of the La2–La2 pairs at 7.02 Å and in none at 7.07 Å. The spins form (001) layers 2.4 to 7.0 Å apart, two up and two down. Only some starts reach its moments, and DFT often gives such a metal moments that the real one lacks, so this one's may not be real.", "This is the lowest state found from 12 collinear starts. The list's distances and energies, per magnetic atom, are from rougher runs with fewer k-points, on the structure relaxed from parallel spins. With the two compared states relaxed and with the full k-points, this state lies 8.4 meV per magnetic atom below the state with weak moments. The atoms that count as magnetic here are 2/3 of the La."]}}